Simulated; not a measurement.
{"formula": "Ba4TiRu3O12", "space_group": "R-3m", "property": "altermagnetism and spin splitting", "method": {"name": "r²SCAN", "program": "dft", "known_error": "Its classing of a given order agreed with a second analysis for all 137 antiferromagnets in our tests, so it is as sure as the calculated order and structure."}, "notes": ["These values belong to the calculated collinear order, which may well not be the real one, and another order would have others.", "The remaining notes are on the crystal's structure and ground state.", "r²SCAN can choose the wrong magnetic order, or give one to a crystal that really has none."], "caution": "The crystal's structure or ground state is in some doubt; see the notes after the results.", "values": {"is_altermagnet": false, "largest_spin_moment_within_a_sphere_μB": 1.08}, "structure": {"cell": {"a": 5.729, "c": 28.514}, "sites": [["Ba", "6c", 0, 0, 0.1262], ["Ba", "6c", 0, 0, 0.289], ["Ti", "3a", 0, 0, 0], ["Ru", "3b", 0, 0, 0.5], ["Ru", "6c", 0, 0, 0.4109], ["O", "18h", 0.1556, 0.8444, 0.4547], ["O", "18h", 0.1645, 0.8355, 0.0391]], "relaxed_in": "r²SCAN", "starting_structure": "a guess, made by putting other elements into another crystal's structure, and relaxing or resizing it with learned potentials"}, "ground_state": {"method": "r²SCAN", "program": "dft", "energy_above_hull_meV_per_atom": 3, "magnetic_order": "antiferromagnetic"}, "notes_on_the_results": {"notes": ["In the calculated order, spins are opposed in all of the Ru2–Ru2 pairs at 5.08 Å and in all at 5.53 Å. An element's sites are numbered as they come in the structure. The real crystal's pattern can be another.", "It isn't an altermagnet, since an inversion takes one spin's atoms to the other's, which makes the two spins' bands the same at every k-point. None of the orders that were searched is one.", "The remaining notes are on the crystal's structure and ground state.", "Without a U, the gap in r²SCAN of a compound with moments on an open d shell can be several times too narrow.", "The ground state leaves out spin–orbit coupling, which is strong on Ru, and can change or remove the moments, and with them the order and any gap."]}}